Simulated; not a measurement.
{"series": "Thermal ALD on Mo(321) with Si2H6", "what_changes": "the metal's precursor", "about": "These values are gathered from the members' own records, and the series may have further members that aren't given here. A pair of members is compared in the methods that have both. The methods disagree on it if two put it in opposite orders, each by more than any stated margin, and it's otherwise too close to tell if one is within that margin. Signs are counted likewise. A percentage is null where the mean size is within the margin. Agreement between methods doesn't show that they're right.", "quantities": [{"quantity": "the lowest temperature at which the film grows, limited or not, in K", "methods_and_checks": ["Our own mean-field simulations of thermal ALD on one face of the film, every 25 °C from 50 to 650 °C, with rate constants from plane-wave DFT: rev-vdW-DF2's structures and vibrations, and each functional's single points. Doses are 10 Pa of the precursor for 2 s and 100 Pa of each co-reactant for 10 s. optB88-vdW is close kin to rev-vdW-DF2, and RPBE has no dispersion, which can give a molecule a false barrier to landing. The model has only the film's own surface and buries free carbon only where a quantity says so, so it can miss the decomposition that ends a real window. It assumes that by-products never return, so that an uphill cycle can run, that a dose of Si or B limits itself, and that just one layer of a compound film can react in a cycle, and mixes freely. It also assumes that H and a co-reactant's own species don't crowd the precursor's, though in DFT's layers they do. Many windows rest on that, so a note gives rev-vdW-DF2's value with shared crowding where it differs. Each cycle has its own list of steps, whose choice can change a carbon-bearing precursor's growth hundreds of times, and decide whether there is any. A full layer can jam, since a step's products need their whole size in it, which can give a false lack of growth. Growth can be very sensitive to those sizes: making one residue 7% smaller cut one cycle's a hundredfold, and giving fragments that differ only in H their own sizes, in place of one, moved some onsets by over 200 K, in several functionals alike. Growth counts as the film's where it's near its composition, the precursor doesn't go on depositing with its residues, and no one foreign solid stays favoured, with over one atom a nm² of its foreign elements on the face, through all the doses (in unlimited growth, the precursor's) of the last cycle, or of most of the last ones where they swing. One usually is after some dose, so a real film may be impure. Growth doesn't count as self-limited where a longer dose of the precursor, or of a co-reactant with Al or Zn, was found to raise the deposit steeply, to several layers. All four functionals put every checked deposition from a halide, a carbonyl or RuO4 too far uphill, by about half of its enthalpy's mean size, so a lack of growth, or etching, may be false even where they agree. This model missed our pass mark against published processes (70% of each outcome right, and temperatures within 50 K, better than guessing their median and 75% in order). So did an earlier version, whose cases guided its changes. It ran at its own doses, on flat faces, and is fitted to no case, but wasn't built blind to any. Growth counted, self-limited or not, at any temperature that the paper tried, unless one foreign solid stayed favoured. The figures are rev-vdW-DF2's. Its new cases are too few for a pass. Of 6 processes that grew the metal, it grew it in 3, but all of those are just old cases with one more dose. In 6 that grew an oxide or a nitride, it grew no metal, but nothing else either. For 7 precursors, its temperatures of decomposition were a mean 219 K from the published ones (42% of the absolute temperature; +162 K with its sign), or 120 K (23%; +40 K) if their carbon can become graphite, against 85 K for guessing their median. Many of the published ones are only upper bounds, and one is disputed. On the old cases, which are no test of the changes, it grew the metal in 19 of the 24 that did (RPBE in 4, and rev-vdW-DF2 in 2 if every adsorbate crowds every other), and wrongly in 3 of the 11 that didn't. It was off by 78 K (16%; +58 K) in 18 lowest reported temperatures of growth, against 47 K for guessing, and by 267 K (50%; +255 K) in 8 of decomposition, or 126 K (24%; +37 K) with graphite, against 86 K. Temperatures outside 50 to 650 °C count as those ends, and without graphite 9 of the 15 precursors didn't decompose below 650 °C. Most of the processes that grew the metal burn the ligands of Ru, Rh or Ir, and none confirms the model's growth from a chloride, or of a silicide or an aluminide. The model also missed our pass mark on published processes for Co, Cu, Ni, Pt, W and four nitrides, with no silicide or aluminide among them. They were listed beforehand, but the model was then changed after runs on closely related cycles, and a few weren't calculated. In rev-vdW-DF2 it grew the metal in 13 of 15 that did (7 if every adsorbate crowds every other, and 4 in RPBE), though two of those were only a Cu precursor's own decomposition. The count stayed at 13 until more of nitrogen's steps were added, which made it 14, but that came after these results had been seen, so the gain is no test. It grew the metal in just 2 of 12 more that had been set aside as poorer tests. It grew a conducting nitride in 2 of 10 that did, and only from 450 °C. Of 28 that gave an oxide, another nitride or nothing, it wrongly grew the conductor in 11 (4 with that crowding), and nothing in 14. With O₂ or O₃ as the only co-reactant, all 12 processes of Co, Cu, Ni and W really gave oxides, but it gave the metal in 7. It was off by a mean 122 K (23% of the absolute temperature; +89 K with its sign) in 11 lowest reported temperatures of growth, most of all on the nitrides, against 79 K for guessing their median. In 11 temperatures of decomposition, many only bounds and none on Cu or Ni, it was off by 264 K (51%; +264 K), or 135 K (26%; +84 K) with graphite, against 66 K. Those figures count as 650 °C the 2 that didn't grow below that, and the 7 that didn't decompose (1 with graphite)."], "members": [{"member": "Mo((CH3)3CN)2(N(CH3)2)2", "note": "None up to 923 K in rev-vdW-DF2, r²SCAN+rVV10, optB88-vdW and RPBE. In the model all sites are alike, and each fragment and top has the best place that was found, so on this face every site can act as the step's edge, and the terraces have no paths of their own. The precursor's carbon has no sink in the model's main runs, so any that stays shuts the face, and limits the growth by assumption. A lack of deposition by the precursor alone, or a window's upper end, is therefore no sign that it's stable. In the other limit, if its carbon can also become graphite with no barrier, which may be too easy, the precursor alone first goes on depositing at 325 °C in rev-vdW-DF2. Only bare C atoms and chains become graphite, so any other fragments can jam the face, and delay that by over 100 K. Near or below the simulated amounts of C*, DFT's layers rebuild the face or react, so their saturation is unsure, and a real face may go on reacting."}, {"member": "Mo(N(CH3)2)4", "note": "None up to 923 K in rev-vdW-DF2, r²SCAN+rVV10, optB88-vdW and RPBE. In the model all sites are alike, and each fragment and top has the best place that was found, so on this face every site can act as the step's edge, and the terraces have no paths of their own. The precursor's carbon has no sink in the model's main runs, so any that stays shuts the face, and limits the growth by assumption. A lack of deposition by the precursor alone, or a window's upper end, is therefore no sign that it's stable. In the other limit, if its carbon can also become graphite with no barrier, which may be too easy, the precursor alone first goes on depositing at 300 °C in rev-vdW-DF2. Only bare C atoms and chains become graphite, so any other fragments can jam the face, and delay that by over 100 K. Near or below the simulated amounts of C*, DFT's layers rebuild the face or react, so their saturation is unsure, and a real face may go on reacting."}, {"member": "MoCl4", "note": "With shared crowding, 398 K. The cycles already deposit from 323 K in rev-vdW-DF2 (solid MoSi2), 323 K in r²SCAN+rVV10 (solid MoSi2), 323 K in optB88-vdW (solid MoSi2) and 323 K in RPBE (solid Mo3Si), and only the favouring of that solid keeps this from counting. How much of it would form wasn't calculated. At 350 °C rev-vdW-DF2 favours solid MoCl2 after MoCl4, by 0.06 eV an atom; and MoSi2 after Si2H6, by 1.06 eV an atom. The model keeps such atoms on top, for another dose to remove, so a real film may be less pure, or that solid. In the model all sites are alike, and each fragment and top has the best place that was found, so on this face every site can act as the step's edge, and the terraces have no paths of their own. MoCl3 leaves as fast as its vapour pressure in the model allows at 350 to 375 °C in r²SCAN+rVV10. That rate is an upper bound, and the pressure can be several powers of ten off, so any etching, onset or end of growth there is unsure.", "rev-vdW-DF2": 573.0, "r²SCAN+rVV10": 698.0, "optB88-vdW": 523.0, "RPBE": 548.0}, {"member": "MoCl5", "note": "With shared crowding, 648 K. The cycles already deposit from 348 K in optB88-vdW (solid Mo3Si), and only the favouring of that solid keeps this from counting. How much of it would form wasn't calculated. At 300 °C rev-vdW-DF2 favours solid MoCl2 after MoCl5, by 0.43 eV an atom; and MoSi2 after Si2H6, by 1.06 eV an atom. The model keeps such atoms on top, for another dose to remove, so a real film may be less pure, or that solid. In the model all sites are alike, and each fragment and top has the best place that was found, so on this face every site can act as the step's edge, and the terraces have no paths of their own. MoCl4 leaves as fast as its vapour pressure in the model allows at 75 °C in optB88-vdW. That rate is an upper bound, and the pressure can be several powers of ten off, so any etching, onset or end of growth there is unsure. Up to 400 °C the film is etched as MoCl4 in only some functionals (350 to 400 °C in RPBE), so that may be their error.", "rev-vdW-DF2": 473.0, "r²SCAN+rVV10": 523.0, "optB88-vdW": 473.0, "RPBE": 398.0}, {"member": "MoF6", "note": "Perhaps lower in rev-vdW-DF2, optB88-vdW and RPBE. With shared crowding, 748 K. The cycles already deposit from 323 K in r²SCAN+rVV10 (solid Mo5Si3), and only the favouring of that solid keeps this from counting. How much of it would form wasn't calculated. At 225 °C rev-vdW-DF2 favours solid MoF3 after MoF6, by 0.09 eV an atom; and MoSi2 after Si2H6, by 1.07 eV an atom. The model keeps such atoms on top, for another dose to remove, so a real film may be less pure, or that solid. In the model all sites are alike, and each fragment and top has the best place that was found, so on this face every site can act as the step's edge, and the terraces have no paths of their own. MoF4 or MoF5 leaves as fast as its vapour pressure in the model allows at 50 to 75 and 200 °C in r²SCAN+rVV10; 50 °C in optB88-vdW. That rate is an upper bound, and the pressure can be several powers of ten off, so any etching, onset or end of growth there is unsure. Up to 400 °C the film is etched as MoF5 in only some functionals (350 to 375 °C in RPBE), so that may be their error. Up to 400 °C the film is etched as MoF4 in only some functionals (400 °C in RPBE), so that may be their error.", "rev-vdW-DF2": 323.0, "r²SCAN+rVV10": 348.0, "optB88-vdW": 323.0, "RPBE": 323.0}, {"member": "MoO2(acac)2", "note": "None up to 923 K in rev-vdW-DF2, r²SCAN+rVV10, optB88-vdW and RPBE. In the model all sites are alike, and each fragment and top has the best place that was found, so on this face every site can act as the step's edge, and the terraces have no paths of their own. As the precursor lands, a ligand already lets go of much of its hold on the metal, so its binding includes that, and its first barriers aren't those of the whole molecule. Whether a search finds such a form is partly chance, and can make similar precursors' binding differ by over 2 eV. The precursor's carbon has no sink in the model's main runs, so any that stays shuts the face, and limits the growth by assumption. A lack of deposition by the precursor alone, or a window's upper end, is therefore no sign that it's stable. In the other limit, if its carbon can also become graphite with no barrier, which may be too easy, the precursor alone first goes on depositing at 500 °C in rev-vdW-DF2. Only bare C atoms and chains become graphite, so any other fragments can jam the face, and delay that by over 100 K. Near or below the simulated amounts of C*, DFT's layers rebuild the face or react, so their saturation is unsure, and a real face may go on reacting."}, {"member": "MoO2Br2", "note": "None up to 923 K in rev-vdW-DF2, r²SCAN+rVV10 and optB88-vdW. The cycles already deposit from 848 K in rev-vdW-DF2 (solid SiO2), 873 K in optB88-vdW (solid SiO2) and 723 K in RPBE (solid SiO2), and only the favouring of that solid keeps this from counting. How much of it would form wasn't calculated. In the model all sites are alike, and each fragment and top has the best place that was found, so on this face every site can act as the step's edge, and the terraces have no paths of their own. MoO3 or SiO leaves as fast as its vapour pressure in the model allows at 550 to 650 °C in rev-vdW-DF2; 550 to 650 °C in optB88-vdW; 425 to 525 °C in RPBE. That rate is an upper bound, and the pressure can be several powers of ten off, so any etching, onset or end of growth there is unsure. In rev-vdW-DF2 at 100 °C the cycles leave over 1.5 units of adsorbed oxide on each nm². It's crowded by its footprint, a rough rule on which the growth can depend strongly. Near or below the simulated amounts of O*, DFT's layers rebuild the face or react, so their saturation is unsure, and a real face may go on reacting.", "RPBE": 798.0}, {"member": "MoO2Cl2", "note": "None up to 923 K in rev-vdW-DF2, r²SCAN+rVV10 and optB88-vdW. The cycles already deposit from 848 K in rev-vdW-DF2 (solid SiO2), 873 K in optB88-vdW (solid SiO2) and 723 K in RPBE (solid SiO2), and only the favouring of that solid keeps this from counting. How much of it would form wasn't calculated. In the model all sites are alike, and each fragment and top has the best place that was found, so on this face every site can act as the step's edge, and the terraces have no paths of their own. MoO3 or SiO leaves as fast as its vapour pressure in the model allows at 550 to 650 °C in rev-vdW-DF2; 550 to 650 °C in optB88-vdW; 425 to 525 °C in RPBE. That rate is an upper bound, and the pressure can be several powers of ten off, so any etching, onset or end of growth there is unsure. In rev-vdW-DF2 at 50 to 75 and 175 to 225 °C the cycles leave over 1.5 units of adsorbed oxide on each nm². It's crowded by its footprint, a rough rule on which the growth can depend strongly. Near or below the simulated amounts of O*, DFT's layers rebuild the face or react, so their saturation is unsure, and a real face may go on reacting.", "RPBE": 798.0}, {"member": "MoO2I2", "note": "None up to 923 K in rev-vdW-DF2, r²SCAN+rVV10 and optB88-vdW. The cycles already deposit from 848 K in rev-vdW-DF2 (solid SiO2), 873 K in optB88-vdW (solid SiO2) and 723 K in RPBE (solid SiO2), and only the favouring of that solid keeps this from counting. How much of it would form wasn't calculated. In the model all sites are alike, and each fragment and top has the best place that was found, so on this face every site can act as the step's edge, and the terraces have no paths of their own. MoO3 or SiO leaves as fast as its vapour pressure in the model allows at 550 to 650 °C in rev-vdW-DF2; 550 to 650 °C in optB88-vdW; 425 to 525 °C in RPBE. That rate is an upper bound, and the pressure can be several powers of ten off, so any etching, onset or end of growth there is unsure. In rev-vdW-DF2 MoO2I2's dose is over 10,000 times its vapour pressure at 50 to 75 °C, so it would probably just condense there. The model doesn't let it, so any growth there may be false. Near or below the simulated amounts of O*, DFT's layers rebuild the face or react, so their saturation is unsure, and a real face may go on reacting.", "RPBE": 798.0}, {"member": "MoOCl4", "note": "None up to 923 K in rev-vdW-DF2, r²SCAN+rVV10, optB88-vdW and RPBE. The cycles already deposit from 323 K in optB88-vdW (solid SiO2) and 448 K in RPBE (solid SiO2), and only the favouring of that solid keeps this from counting. How much of it would form wasn't calculated. In the model all sites are alike, and each fragment and top has the best place that was found, so on this face every site can act as the step's edge, and the terraces have no paths of their own. MoO3 or MoOCl3 or SiO leaves as fast as its vapour pressure in the model allows at 550 to 650 °C in rev-vdW-DF2; 50 and 550 to 650 °C in optB88-vdW; 300 and 425 to 500 °C in RPBE. That rate is an upper bound, and the pressure can be several powers of ten off, so any etching, onset or end of growth there is unsure. At 275 to 300 °C in RPBE the cycles don't settle, but swing, and their mean is given. Such swings need the model's uniform layer, and may not be real. Up to 400 °C the film is etched as MoOCl3 in only some functionals (50 to 150 and 325 to 400 °C in RPBE), so that may be their error. Near or below the simulated amounts of O*, DFT's layers rebuild the face or react, so their saturation is unsure, and a real face may go on reacting."}], "agreement": {"margin": 25.0, "all methods but RPBE": {"on_each_member's_sign": {"agree": 3, "disagree": 0}, "on_each_pair's_order": {"agree": 3, "disagree": 0}}, "all methods": {"on_each_member's_sign": {"agree": 3, "disagree": 0}, "on_each_pair's_order": {"agree": 3, "disagree": 0}}, "r²SCAN+rVV10 against rev-vdW-DF2": {"on_each_member's_sign": {"agree": 3, "disagree": 0}, "on_each_pair's_order": {"agree": 3, "disagree": 0}, "mean_difference": 66.7, "mean_absolute_difference_as_percent_of_the_mean_size": 14.6, "mean_absolute_difference_in_changes_between_members_as_percent_of_their_mean_size": 40.0}, "optB88-vdW against rev-vdW-DF2": {"on_each_member's_sign": {"agree": 3, "disagree": 0}, "on_each_pair's_order": {"agree": 3, "disagree": 0}, "mean_difference": -16.7, "mean_absolute_difference_as_percent_of_the_mean_size": 3.7, "mean_absolute_difference_in_changes_between_members_as_percent_of_their_mean_size": 20.0}, "RPBE against rev-vdW-DF2": {"on_each_member's_sign": {"agree": 3, "disagree": 0}, "on_each_pair's_order": {"agree": 3, "disagree": 0}, "mean_difference": -33.3, "mean_absolute_difference_as_percent_of_the_mean_size": 7.3, "mean_absolute_difference_in_changes_between_members_as_percent_of_their_mean_size": 30.0}}}, {"quantity": "the lowest temperature at which one dose of the precursor by itself leaves a C atom a nm² in broken ligands, in K", "methods_and_checks": ["Our own mean-field simulations of thermal ALD on one face of the film, every 25 °C from 50 to 650 °C, with rate constants from plane-wave DFT: rev-vdW-DF2's structures and vibrations, and each functional's single points. Doses are 10 Pa of the precursor for 2 s and 100 Pa of each co-reactant for 10 s. optB88-vdW is close kin to rev-vdW-DF2, and RPBE has no dispersion, which can give a molecule a false barrier to landing. The model has only the film's own surface and buries free carbon only where a quantity says so, so it can miss the decomposition that ends a real window. It assumes that by-products never return, so that an uphill cycle can run, that a dose of Si or B limits itself, and that just one layer of a compound film can react in a cycle, and mixes freely. It also assumes that H and a co-reactant's own species don't crowd the precursor's, though in DFT's layers they do. Many windows rest on that, so a note gives rev-vdW-DF2's value with shared crowding where it differs. Each cycle has its own list of steps, whose choice can change a carbon-bearing precursor's growth hundreds of times, and decide whether there is any. A full layer can jam, since a step's products need their whole size in it, which can give a false lack of growth. Growth can be very sensitive to those sizes: making one residue 7% smaller cut one cycle's a hundredfold, and giving fragments that differ only in H their own sizes, in place of one, moved some onsets by over 200 K, in several functionals alike. Growth counts as the film's where it's near its composition, the precursor doesn't go on depositing with its residues, and no one foreign solid stays favoured, with over one atom a nm² of its foreign elements on the face, through all the doses (in unlimited growth, the precursor's) of the last cycle, or of most of the last ones where they swing. One usually is after some dose, so a real film may be impure. Growth doesn't count as self-limited where a longer dose of the precursor, or of a co-reactant with Al or Zn, was found to raise the deposit steeply, to several layers. All four functionals put every checked deposition from a halide, a carbonyl or RuO4 too far uphill, by about half of its enthalpy's mean size, so a lack of growth, or etching, may be false even where they agree. This model missed our pass mark against published processes (70% of each outcome right, and temperatures within 50 K, better than guessing their median and 75% in order). So did an earlier version, whose cases guided its changes. It ran at its own doses, on flat faces, and is fitted to no case, but wasn't built blind to any. Growth counted, self-limited or not, at any temperature that the paper tried, unless one foreign solid stayed favoured. The figures are rev-vdW-DF2's. Its new cases are too few for a pass. Of 6 processes that grew the metal, it grew it in 3, but all of those are just old cases with one more dose. In 6 that grew an oxide or a nitride, it grew no metal, but nothing else either. For 7 precursors, its temperatures of decomposition were a mean 219 K from the published ones (42% of the absolute temperature; +162 K with its sign), or 120 K (23%; +40 K) if their carbon can become graphite, against 85 K for guessing their median. Many of the published ones are only upper bounds, and one is disputed. On the old cases, which are no test of the changes, it grew the metal in 19 of the 24 that did (RPBE in 4, and rev-vdW-DF2 in 2 if every adsorbate crowds every other), and wrongly in 3 of the 11 that didn't. It was off by 78 K (16%; +58 K) in 18 lowest reported temperatures of growth, against 47 K for guessing, and by 267 K (50%; +255 K) in 8 of decomposition, or 126 K (24%; +37 K) with graphite, against 86 K. Temperatures outside 50 to 650 °C count as those ends, and without graphite 9 of the 15 precursors didn't decompose below 650 °C. Most of the processes that grew the metal burn the ligands of Ru, Rh or Ir, and none confirms the model's growth from a chloride, or of a silicide or an aluminide. The model also missed our pass mark on published processes for Co, Cu, Ni, Pt, W and four nitrides, with no silicide or aluminide among them. They were listed beforehand, but the model was then changed after runs on closely related cycles, and a few weren't calculated. In rev-vdW-DF2 it grew the metal in 13 of 15 that did (7 if every adsorbate crowds every other, and 4 in RPBE), though two of those were only a Cu precursor's own decomposition. The count stayed at 13 until more of nitrogen's steps were added, which made it 14, but that came after these results had been seen, so the gain is no test. It grew the metal in just 2 of 12 more that had been set aside as poorer tests. It grew a conducting nitride in 2 of 10 that did, and only from 450 °C. Of 28 that gave an oxide, another nitride or nothing, it wrongly grew the conductor in 11 (4 with that crowding), and nothing in 14. With O₂ or O₃ as the only co-reactant, all 12 processes of Co, Cu, Ni and W really gave oxides, but it gave the metal in 7. It was off by a mean 122 K (23% of the absolute temperature; +89 K with its sign) in 11 lowest reported temperatures of growth, most of all on the nitrides, against 79 K for guessing their median. In 11 temperatures of decomposition, many only bounds and none on Cu or Ni, it was off by 264 K (51%; +264 K), or 135 K (26%; +84 K) with graphite, against 66 K. Those figures count as 650 °C the 2 that didn't grow below that, and the 7 that didn't decompose (1 with graphite)."], "members": [{"member": "Mo((CH3)3CN)2(N(CH3)2)2", "note": "Perhaps lower in rev-vdW-DF2, r²SCAN+rVV10, optB88-vdW and RPBE. In the model all sites are alike, and each fragment and top has the best place that was found, so on this face every site can act as the step's edge, and the terraces have no paths of their own. The precursor's carbon has no sink in the model's main runs, so any that stays shuts the face, and limits the growth by assumption. A lack of deposition by the precursor alone, or a window's upper end, is therefore no sign that it's stable. In the other limit, if its carbon can also become graphite with no barrier, which may be too easy, the precursor alone first goes on depositing at 325 °C in rev-vdW-DF2. Only bare C atoms and chains become graphite, so any other fragments can jam the face, and delay that by over 100 K. Near or below the simulated amounts of C*, DFT's layers rebuild the face or react, so their saturation is unsure, and a real face may go on reacting.", "rev-vdW-DF2": 323.0, "r²SCAN+rVV10": 323.0, "optB88-vdW": 323.0, "RPBE": 323.0}, {"member": "Mo(N(CH3)2)4", "note": "Perhaps lower in rev-vdW-DF2, r²SCAN+rVV10, optB88-vdW and RPBE. In the model all sites are alike, and each fragment and top has the best place that was found, so on this face every site can act as the step's edge, and the terraces have no paths of their own. The precursor's carbon has no sink in the model's main runs, so any that stays shuts the face, and limits the growth by assumption. A lack of deposition by the precursor alone, or a window's upper end, is therefore no sign that it's stable. In the other limit, if its carbon can also become graphite with no barrier, which may be too easy, the precursor alone first goes on depositing at 300 °C in rev-vdW-DF2. Only bare C atoms and chains become graphite, so any other fragments can jam the face, and delay that by over 100 K. Near or below the simulated amounts of C*, DFT's layers rebuild the face or react, so their saturation is unsure, and a real face may go on reacting.", "rev-vdW-DF2": 323.0, "r²SCAN+rVV10": 323.0, "optB88-vdW": 323.0, "RPBE": 323.0}, {"member": "MoO2(acac)2", "note": "Perhaps lower in rev-vdW-DF2, r²SCAN+rVV10, optB88-vdW and RPBE. In the model all sites are alike, and each fragment and top has the best place that was found, so on this face every site can act as the step's edge, and the terraces have no paths of their own. As the precursor lands, a ligand already lets go of much of its hold on the metal, so its binding includes that, and its first barriers aren't those of the whole molecule. Whether a search finds such a form is partly chance, and can make similar precursors' binding differ by over 2 eV. The precursor's carbon has no sink in the model's main runs, so any that stays shuts the face, and limits the growth by assumption. A lack of deposition by the precursor alone, or a window's upper end, is therefore no sign that it's stable. In the other limit, if its carbon can also become graphite with no barrier, which may be too easy, the precursor alone first goes on depositing at 500 °C in rev-vdW-DF2. Only bare C atoms and chains become graphite, so any other fragments can jam the face, and delay that by over 100 K. Near or below the simulated amounts of C*, DFT's layers rebuild the face or react, so their saturation is unsure, and a real face may go on reacting.", "rev-vdW-DF2": 323.0, "r²SCAN+rVV10": 323.0, "optB88-vdW": 323.0, "RPBE": 323.0}], "agreement": {"margin": 25.0, "all methods but RPBE": {"on_each_member's_sign": {"agree": 3, "disagree": 0}, "on_each_pair's_order": {"agree": 0, "disagree": 0, "too_close_to_tell": 3}}, "all methods": {"on_each_member's_sign": {"agree": 3, "disagree": 0}, "on_each_pair's_order": {"agree": 0, "disagree": 0, "too_close_to_tell": 3}}, "r²SCAN+rVV10 against rev-vdW-DF2": {"on_each_member's_sign": {"agree": 3, "disagree": 0}, "on_each_pair's_order": {"agree": 0, "disagree": 0, "too_close_to_tell": 3}, "mean_difference": 0.0, "mean_absolute_difference_as_percent_of_the_mean_size": 0.0, "mean_absolute_difference_in_changes_between_members_as_percent_of_their_mean_size": null}, "optB88-vdW against rev-vdW-DF2": {"on_each_member's_sign": {"agree": 3, "disagree": 0}, "on_each_pair's_order": {"agree": 0, "disagree": 0, "too_close_to_tell": 3}, "mean_difference": 0.0, "mean_absolute_difference_as_percent_of_the_mean_size": 0.0, "mean_absolute_difference_in_changes_between_members_as_percent_of_their_mean_size": null}, "RPBE against rev-vdW-DF2": {"on_each_member's_sign": {"agree": 3, "disagree": 0}, "on_each_pair's_order": {"agree": 0, "disagree": 0, "too_close_to_tell": 3}, "mean_difference": 0.0, "mean_absolute_difference_as_percent_of_the_mean_size": 0.0, "mean_absolute_difference_in_changes_between_members_as_percent_of_their_mean_size": null}}}, {"quantity": "the lowest temperature at which the precursor by itself goes on depositing if its carbon can also become graphite with no barrier, in K", "methods_and_checks": ["Our own mean-field simulations of thermal ALD on one face of the film, every 25 °C from 50 to 650 °C, with rate constants from plane-wave DFT: rev-vdW-DF2's structures and vibrations, and each functional's single points. Doses are 10 Pa of the precursor for 2 s and 100 Pa of each co-reactant for 10 s. optB88-vdW is close kin to rev-vdW-DF2, and RPBE has no dispersion, which can give a molecule a false barrier to landing. The model has only the film's own surface and buries free carbon only where a quantity says so, so it can miss the decomposition that ends a real window. It assumes that by-products never return, so that an uphill cycle can run, that a dose of Si or B limits itself, and that just one layer of a compound film can react in a cycle, and mixes freely. It also assumes that H and a co-reactant's own species don't crowd the precursor's, though in DFT's layers they do. Many windows rest on that, so a note gives rev-vdW-DF2's value with shared crowding where it differs. Each cycle has its own list of steps, whose choice can change a carbon-bearing precursor's growth hundreds of times, and decide whether there is any. A full layer can jam, since a step's products need their whole size in it, which can give a false lack of growth. Growth can be very sensitive to those sizes: making one residue 7% smaller cut one cycle's a hundredfold, and giving fragments that differ only in H their own sizes, in place of one, moved some onsets by over 200 K, in several functionals alike. Growth counts as the film's where it's near its composition, the precursor doesn't go on depositing with its residues, and no one foreign solid stays favoured, with over one atom a nm² of its foreign elements on the face, through all the doses (in unlimited growth, the precursor's) of the last cycle, or of most of the last ones where they swing. One usually is after some dose, so a real film may be impure. Growth doesn't count as self-limited where a longer dose of the precursor, or of a co-reactant with Al or Zn, was found to raise the deposit steeply, to several layers. All four functionals put every checked deposition from a halide, a carbonyl or RuO4 too far uphill, by about half of its enthalpy's mean size, so a lack of growth, or etching, may be false even where they agree. This model missed our pass mark against published processes (70% of each outcome right, and temperatures within 50 K, better than guessing their median and 75% in order). So did an earlier version, whose cases guided its changes. It ran at its own doses, on flat faces, and is fitted to no case, but wasn't built blind to any. Growth counted, self-limited or not, at any temperature that the paper tried, unless one foreign solid stayed favoured. The figures are rev-vdW-DF2's. Its new cases are too few for a pass. Of 6 processes that grew the metal, it grew it in 3, but all of those are just old cases with one more dose. In 6 that grew an oxide or a nitride, it grew no metal, but nothing else either. For 7 precursors, its temperatures of decomposition were a mean 219 K from the published ones (42% of the absolute temperature; +162 K with its sign), or 120 K (23%; +40 K) if their carbon can become graphite, against 85 K for guessing their median. Many of the published ones are only upper bounds, and one is disputed. On the old cases, which are no test of the changes, it grew the metal in 19 of the 24 that did (RPBE in 4, and rev-vdW-DF2 in 2 if every adsorbate crowds every other), and wrongly in 3 of the 11 that didn't. It was off by 78 K (16%; +58 K) in 18 lowest reported temperatures of growth, against 47 K for guessing, and by 267 K (50%; +255 K) in 8 of decomposition, or 126 K (24%; +37 K) with graphite, against 86 K. Temperatures outside 50 to 650 °C count as those ends, and without graphite 9 of the 15 precursors didn't decompose below 650 °C. Most of the processes that grew the metal burn the ligands of Ru, Rh or Ir, and none confirms the model's growth from a chloride, or of a silicide or an aluminide. The model also missed our pass mark on published processes for Co, Cu, Ni, Pt, W and four nitrides, with no silicide or aluminide among them. They were listed beforehand, but the model was then changed after runs on closely related cycles, and a few weren't calculated. In rev-vdW-DF2 it grew the metal in 13 of 15 that did (7 if every adsorbate crowds every other, and 4 in RPBE), though two of those were only a Cu precursor's own decomposition. The count stayed at 13 until more of nitrogen's steps were added, which made it 14, but that came after these results had been seen, so the gain is no test. It grew the metal in just 2 of 12 more that had been set aside as poorer tests. It grew a conducting nitride in 2 of 10 that did, and only from 450 °C. Of 28 that gave an oxide, another nitride or nothing, it wrongly grew the conductor in 11 (4 with that crowding), and nothing in 14. With O₂ or O₃ as the only co-reactant, all 12 processes of Co, Cu, Ni and W really gave oxides, but it gave the metal in 7. It was off by a mean 122 K (23% of the absolute temperature; +89 K with its sign) in 11 lowest reported temperatures of growth, most of all on the nitrides, against 79 K for guessing their median. In 11 temperatures of decomposition, many only bounds and none on Cu or Ni, it was off by 264 K (51%; +264 K), or 135 K (26%; +84 K) with graphite, against 66 K. Those figures count as 650 °C the 2 that didn't grow below that, and the 7 that didn't decompose (1 with graphite)."], "members": [{"member": "Mo((CH3)3CN)2(N(CH3)2)2", "note": "No temperature can be given in RPBE. With shared crowding, 573 K. In the model all sites are alike, and each fragment and top has the best place that was found, so on this face every site can act as the step's edge, and the terraces have no paths of their own. The precursor's carbon has no sink in the model's main runs, so any that stays shuts the face, and limits the growth by assumption. A lack of deposition by the precursor alone, or a window's upper end, is therefore no sign that it's stable. In the other limit, if its carbon can also become graphite with no barrier, which may be too easy, the precursor alone first goes on depositing at 325 °C in rev-vdW-DF2. Only bare C atoms and chains become graphite, so any other fragments can jam the face, and delay that by over 100 K. Near or below the simulated amounts of C*, DFT's layers rebuild the face or react, so their saturation is unsure, and a real face may go on reacting.", "rev-vdW-DF2": 598.0, "r²SCAN+rVV10": 598.0, "optB88-vdW": 598.0}, {"member": "Mo(N(CH3)2)4", "note": "No temperature can be given in RPBE. With shared crowding, 323 K. In the model all sites are alike, and each fragment and top has the best place that was found, so on this face every site can act as the step's edge, and the terraces have no paths of their own. The precursor's carbon has no sink in the model's main runs, so any that stays shuts the face, and limits the growth by assumption. A lack of deposition by the precursor alone, or a window's upper end, is therefore no sign that it's stable. In the other limit, if its carbon can also become graphite with no barrier, which may be too easy, the precursor alone first goes on depositing at 300 °C in rev-vdW-DF2. Only bare C atoms and chains become graphite, so any other fragments can jam the face, and delay that by over 100 K. Near or below the simulated amounts of C*, DFT's layers rebuild the face or react, so their saturation is unsure, and a real face may go on reacting.", "rev-vdW-DF2": 573.0, "r²SCAN+rVV10": 573.0, "optB88-vdW": 573.0}, {"member": "MoO2(acac)2", "note": "In the model all sites are alike, and each fragment and top has the best place that was found, so on this face every site can act as the step's edge, and the terraces have no paths of their own. As the precursor lands, a ligand already lets go of much of its hold on the metal, so its binding includes that, and its first barriers aren't those of the whole molecule. Whether a search finds such a form is partly chance, and can make similar precursors' binding differ by over 2 eV. The precursor's carbon has no sink in the model's main runs, so any that stays shuts the face, and limits the growth by assumption. A lack of deposition by the precursor alone, or a window's upper end, is therefore no sign that it's stable. In the other limit, if its carbon can also become graphite with no barrier, which may be too easy, the precursor alone first goes on depositing at 500 °C in rev-vdW-DF2. Only bare C atoms and chains become graphite, so any other fragments can jam the face, and delay that by over 100 K. Near or below the simulated amounts of C*, DFT's layers rebuild the face or react, so their saturation is unsure, and a real face may go on reacting.", "rev-vdW-DF2": 773.0, "r²SCAN+rVV10": 823.0, "optB88-vdW": 773.0, "RPBE": 698.0}], "agreement": {"margin": 25.0, "all methods but RPBE": {"on_each_member's_sign": {"agree": 3, "disagree": 0}, "on_each_pair's_order": {"agree": 2, "disagree": 0, "too_close_to_tell": 1}}, "all methods": {"on_each_member's_sign": {"agree": 3, "disagree": 0}, "on_each_pair's_order": {"agree": 2, "disagree": 0, "too_close_to_tell": 1}}, "r²SCAN+rVV10 against rev-vdW-DF2": {"on_each_member's_sign": {"agree": 3, "disagree": 0}, "on_each_pair's_order": {"agree": 2, "disagree": 0, "too_close_to_tell": 1}, "mean_difference": 16.7, "mean_absolute_difference_as_percent_of_the_mean_size": 2.6, "mean_absolute_difference_in_changes_between_members_as_percent_of_their_mean_size": 25.0}, "optB88-vdW against rev-vdW-DF2": {"on_each_member's_sign": {"agree": 3, "disagree": 0}, "on_each_pair's_order": {"agree": 2, "disagree": 0, "too_close_to_tell": 1}, "mean_difference": 0.0, "mean_absolute_difference_as_percent_of_the_mean_size": 0.0, "mean_absolute_difference_in_changes_between_members_as_percent_of_their_mean_size": 0.0}}}, {"quantity": "the width of the film's window of self-limited growth up to 400 °C, in K (25 for each temperature in it)", "methods_and_checks": ["Our own mean-field simulations of thermal ALD on one face of the film, every 25 °C from 50 to 650 °C, with rate constants from plane-wave DFT: rev-vdW-DF2's structures and vibrations, and each functional's single points. Doses are 10 Pa of the precursor for 2 s and 100 Pa of each co-reactant for 10 s. optB88-vdW is close kin to rev-vdW-DF2, and RPBE has no dispersion, which can give a molecule a false barrier to landing. The model has only the film's own surface and buries free carbon only where a quantity says so, so it can miss the decomposition that ends a real window. It assumes that by-products never return, so that an uphill cycle can run, that a dose of Si or B limits itself, and that just one layer of a compound film can react in a cycle, and mixes freely. It also assumes that H and a co-reactant's own species don't crowd the precursor's, though in DFT's layers they do. Many windows rest on that, so a note gives rev-vdW-DF2's value with shared crowding where it differs. Each cycle has its own list of steps, whose choice can change a carbon-bearing precursor's growth hundreds of times, and decide whether there is any. A full layer can jam, since a step's products need their whole size in it, which can give a false lack of growth. Growth can be very sensitive to those sizes: making one residue 7% smaller cut one cycle's a hundredfold, and giving fragments that differ only in H their own sizes, in place of one, moved some onsets by over 200 K, in several functionals alike. Growth counts as the film's where it's near its composition, the precursor doesn't go on depositing with its residues, and no one foreign solid stays favoured, with over one atom a nm² of its foreign elements on the face, through all the doses (in unlimited growth, the precursor's) of the last cycle, or of most of the last ones where they swing. One usually is after some dose, so a real film may be impure. Growth doesn't count as self-limited where a longer dose of the precursor, or of a co-reactant with Al or Zn, was found to raise the deposit steeply, to several layers. All four functionals put every checked deposition from a halide, a carbonyl or RuO4 too far uphill, by about half of its enthalpy's mean size, so a lack of growth, or etching, may be false even where they agree. This model missed our pass mark against published processes (70% of each outcome right, and temperatures within 50 K, better than guessing their median and 75% in order). So did an earlier version, whose cases guided its changes. It ran at its own doses, on flat faces, and is fitted to no case, but wasn't built blind to any. Growth counted, self-limited or not, at any temperature that the paper tried, unless one foreign solid stayed favoured. The figures are rev-vdW-DF2's. Its new cases are too few for a pass. Of 6 processes that grew the metal, it grew it in 3, but all of those are just old cases with one more dose. In 6 that grew an oxide or a nitride, it grew no metal, but nothing else either. For 7 precursors, its temperatures of decomposition were a mean 219 K from the published ones (42% of the absolute temperature; +162 K with its sign), or 120 K (23%; +40 K) if their carbon can become graphite, against 85 K for guessing their median. Many of the published ones are only upper bounds, and one is disputed. On the old cases, which are no test of the changes, it grew the metal in 19 of the 24 that did (RPBE in 4, and rev-vdW-DF2 in 2 if every adsorbate crowds every other), and wrongly in 3 of the 11 that didn't. It was off by 78 K (16%; +58 K) in 18 lowest reported temperatures of growth, against 47 K for guessing, and by 267 K (50%; +255 K) in 8 of decomposition, or 126 K (24%; +37 K) with graphite, against 86 K. Temperatures outside 50 to 650 °C count as those ends, and without graphite 9 of the 15 precursors didn't decompose below 650 °C. Most of the processes that grew the metal burn the ligands of Ru, Rh or Ir, and none confirms the model's growth from a chloride, or of a silicide or an aluminide. The model also missed our pass mark on published processes for Co, Cu, Ni, Pt, W and four nitrides, with no silicide or aluminide among them. They were listed beforehand, but the model was then changed after runs on closely related cycles, and a few weren't calculated. In rev-vdW-DF2 it grew the metal in 13 of 15 that did (7 if every adsorbate crowds every other, and 4 in RPBE), though two of those were only a Cu precursor's own decomposition. The count stayed at 13 until more of nitrogen's steps were added, which made it 14, but that came after these results had been seen, so the gain is no test. It grew the metal in just 2 of 12 more that had been set aside as poorer tests. It grew a conducting nitride in 2 of 10 that did, and only from 450 °C. Of 28 that gave an oxide, another nitride or nothing, it wrongly grew the conductor in 11 (4 with that crowding), and nothing in 14. With O₂ or O₃ as the only co-reactant, all 12 processes of Co, Cu, Ni and W really gave oxides, but it gave the metal in 7. It was off by a mean 122 K (23% of the absolute temperature; +89 K with its sign) in 11 lowest reported temperatures of growth, most of all on the nitrides, against 79 K for guessing their median. In 11 temperatures of decomposition, many only bounds and none on Cu or Ni, it was off by 264 K (51%; +264 K), or 135 K (26%; +84 K) with graphite, against 66 K. Those figures count as 650 °C the 2 that didn't grow below that, and the 7 that didn't decompose (1 with graphite)."], "members": [{"member": "Mo((CH3)3CN)2(N(CH3)2)2", "note": "In the model all sites are alike, and each fragment and top has the best place that was found, so on this face every site can act as the step's edge, and the terraces have no paths of their own. The precursor's carbon has no sink in the model's main runs, so any that stays shuts the face, and limits the growth by assumption. A lack of deposition by the precursor alone, or a window's upper end, is therefore no sign that it's stable. In the other limit, if its carbon can also become graphite with no barrier, which may be too easy, the precursor alone first goes on depositing at 325 °C in rev-vdW-DF2. Only bare C atoms and chains become graphite, so any other fragments can jam the face, and delay that by over 100 K. Near or below the simulated amounts of C*, DFT's layers rebuild the face or react, so their saturation is unsure, and a real face may go on reacting.", "rev-vdW-DF2": 0.0, "r²SCAN+rVV10": 0.0, "optB88-vdW": 0.0, "RPBE": 0.0}, {"member": "Mo(N(CH3)2)4", "note": "In the model all sites are alike, and each fragment and top has the best place that was found, so on this face every site can act as the step's edge, and the terraces have no paths of their own. The precursor's carbon has no sink in the model's main runs, so any that stays shuts the face, and limits the growth by assumption. A lack of deposition by the precursor alone, or a window's upper end, is therefore no sign that it's stable. In the other limit, if its carbon can also become graphite with no barrier, which may be too easy, the precursor alone first goes on depositing at 300 °C in rev-vdW-DF2. Only bare C atoms and chains become graphite, so any other fragments can jam the face, and delay that by over 100 K. Near or below the simulated amounts of C*, DFT's layers rebuild the face or react, so their saturation is unsure, and a real face may go on reacting.", "rev-vdW-DF2": 0.0, "r²SCAN+rVV10": 0.0, "optB88-vdW": 0.0, "RPBE": 0.0}, {"member": "MoCl4", "note": "With shared crowding, 300 K. At 350 °C rev-vdW-DF2 favours solid MoCl2 after MoCl4, by 0.06 eV an atom; and MoSi2 after Si2H6, by 1.06 eV an atom. The model keeps such atoms on top, for another dose to remove, so a real film may be less pure, or that solid. In the model all sites are alike, and each fragment and top has the best place that was found, so on this face every site can act as the step's edge, and the terraces have no paths of their own. MoCl3 leaves as fast as its vapour pressure in the model allows at 350 to 375 °C in r²SCAN+rVV10. That rate is an upper bound, and the pressure can be several powers of ten off, so any etching, onset or end of growth there is unsure.", "rev-vdW-DF2": 125.0, "r²SCAN+rVV10": 0.0, "optB88-vdW": 175.0, "RPBE": 150.0}, {"member": "MoCl5", "note": "With shared crowding, 50 K. At 300 °C rev-vdW-DF2 favours solid MoCl2 after MoCl5, by 0.43 eV an atom; and MoSi2 after Si2H6, by 1.06 eV an atom. The model keeps such atoms on top, for another dose to remove, so a real film may be less pure, or that solid. In the model all sites are alike, and each fragment and top has the best place that was found, so on this face every site can act as the step's edge, and the terraces have no paths of their own. MoCl4 leaves as fast as its vapour pressure in the model allows at 75 °C in optB88-vdW. That rate is an upper bound, and the pressure can be several powers of ten off, so any etching, onset or end of growth there is unsure. Up to 400 °C the film is etched as MoCl4 in only some functionals (350 to 400 °C in RPBE), so that may be their error.", "rev-vdW-DF2": 225.0, "r²SCAN+rVV10": 175.0, "optB88-vdW": 225.0, "RPBE": 225.0}, {"member": "MoF6", "note": "With shared crowding, 0 K. At 225 °C rev-vdW-DF2 favours solid MoF3 after MoF6, by 0.09 eV an atom; and MoSi2 after Si2H6, by 1.07 eV an atom. The model keeps such atoms on top, for another dose to remove, so a real film may be less pure, or that solid. In the model all sites are alike, and each fragment and top has the best place that was found, so on this face every site can act as the step's edge, and the terraces have no paths of their own. MoF4 or MoF5 leaves as fast as its vapour pressure in the model allows at 50 to 75 and 200 °C in r²SCAN+rVV10; 50 °C in optB88-vdW. That rate is an upper bound, and the pressure can be several powers of ten off, so any etching, onset or end of growth there is unsure. Up to 400 °C the film is etched as MoF5 in only some functionals (350 to 375 °C in RPBE), so that may be their error. Up to 400 °C the film is etched as MoF4 in only some functionals (400 °C in RPBE), so that may be their error.", "rev-vdW-DF2": 375.0, "r²SCAN+rVV10": 350.0, "optB88-vdW": 375.0, "RPBE": 300.0}, {"member": "MoO2(acac)2", "note": "In the model all sites are alike, and each fragment and top has the best place that was found, so on this face every site can act as the step's edge, and the terraces have no paths of their own. As the precursor lands, a ligand already lets go of much of its hold on the metal, so its binding includes that, and its first barriers aren't those of the whole molecule. Whether a search finds such a form is partly chance, and can make similar precursors' binding differ by over 2 eV. The precursor's carbon has no sink in the model's main runs, so any that stays shuts the face, and limits the growth by assumption. A lack of deposition by the precursor alone, or a window's upper end, is therefore no sign that it's stable. In the other limit, if its carbon can also become graphite with no barrier, which may be too easy, the precursor alone first goes on depositing at 500 °C in rev-vdW-DF2. Only bare C atoms and chains become graphite, so any other fragments can jam the face, and delay that by over 100 K. Near or below the simulated amounts of C*, DFT's layers rebuild the face or react, so their saturation is unsure, and a real face may go on reacting.", "rev-vdW-DF2": 0.0, "r²SCAN+rVV10": 0.0, "optB88-vdW": 0.0, "RPBE": 0.0}, {"member": "MoO2Br2", "note": "In the model all sites are alike, and each fragment and top has the best place that was found, so on this face every site can act as the step's edge, and the terraces have no paths of their own. MoO3 or SiO leaves as fast as its vapour pressure in the model allows at 550 to 650 °C in rev-vdW-DF2; 550 to 650 °C in optB88-vdW; 425 to 525 °C in RPBE. That rate is an upper bound, and the pressure can be several powers of ten off, so any etching, onset or end of growth there is unsure. In rev-vdW-DF2 at 100 °C the cycles leave over 1.5 units of adsorbed oxide on each nm². It's crowded by its footprint, a rough rule on which the growth can depend strongly. Near or below the simulated amounts of O*, DFT's layers rebuild the face or react, so their saturation is unsure, and a real face may go on reacting.", "rev-vdW-DF2": 0.0, "r²SCAN+rVV10": 0.0, "optB88-vdW": 0.0, "RPBE": 0.0}, {"member": "MoO2Cl2", "note": "In the model all sites are alike, and each fragment and top has the best place that was found, so on this face every site can act as the step's edge, and the terraces have no paths of their own. MoO3 or SiO leaves as fast as its vapour pressure in the model allows at 550 to 650 °C in rev-vdW-DF2; 550 to 650 °C in optB88-vdW; 425 to 525 °C in RPBE. That rate is an upper bound, and the pressure can be several powers of ten off, so any etching, onset or end of growth there is unsure. In rev-vdW-DF2 at 50 to 75 and 175 to 225 °C the cycles leave over 1.5 units of adsorbed oxide on each nm². It's crowded by its footprint, a rough rule on which the growth can depend strongly. Near or below the simulated amounts of O*, DFT's layers rebuild the face or react, so their saturation is unsure, and a real face may go on reacting.", "rev-vdW-DF2": 0.0, "r²SCAN+rVV10": 0.0, "optB88-vdW": 0.0, "RPBE": 0.0}, {"member": "MoO2I2", "note": "In the model all sites are alike, and each fragment and top has the best place that was found, so on this face every site can act as the step's edge, and the terraces have no paths of their own. MoO3 or SiO leaves as fast as its vapour pressure in the model allows at 550 to 650 °C in rev-vdW-DF2; 550 to 650 °C in optB88-vdW; 425 to 525 °C in RPBE. That rate is an upper bound, and the pressure can be several powers of ten off, so any etching, onset or end of growth there is unsure. In rev-vdW-DF2 MoO2I2's dose is over 10,000 times its vapour pressure at 50 to 75 °C, so it would probably just condense there. The model doesn't let it, so any growth there may be false. Near or below the simulated amounts of O*, DFT's layers rebuild the face or react, so their saturation is unsure, and a real face may go on reacting.", "rev-vdW-DF2": 0.0, "r²SCAN+rVV10": 0.0, "optB88-vdW": 0.0, "RPBE": 0.0}, {"member": "MoOCl4", "note": "In the model all sites are alike, and each fragment and top has the best place that was found, so on this face every site can act as the step's edge, and the terraces have no paths of their own. MoO3 or MoOCl3 or SiO leaves as fast as its vapour pressure in the model allows at 550 to 650 °C in rev-vdW-DF2; 50 and 550 to 650 °C in optB88-vdW; 300 and 425 to 500 °C in RPBE. That rate is an upper bound, and the pressure can be several powers of ten off, so any etching, onset or end of growth there is unsure. At 275 to 300 °C in RPBE the cycles don't settle, but swing, and their mean is given. Such swings need the model's uniform layer, and may not be real. Up to 400 °C the film is etched as MoOCl3 in only some functionals (50 to 150 and 325 to 400 °C in RPBE), so that may be their error. Near or below the simulated amounts of O*, DFT's layers rebuild the face or react, so their saturation is unsure, and a real face may go on reacting.", "rev-vdW-DF2": 0.0, "r²SCAN+rVV10": 0.0, "optB88-vdW": 0.0, "RPBE": 0.0}], "agreement": {"margin": 25.0, "all methods but RPBE": {"on_each_member's_sign": {"agree": 2, "disagree": 0, "too_close_to_tell": 8}, "on_each_pair's_order": {"agree": 17, "disagree": 0, "too_close_to_tell": 28}}, "all methods": {"on_each_member's_sign": {"agree": 2, "disagree": 0, "too_close_to_tell": 8}, "on_each_pair's_order": {"agree": 17, "disagree": 0, "too_close_to_tell": 28}}, "r²SCAN+rVV10 against rev-vdW-DF2": {"on_each_member's_sign": {"agree": 2, "disagree": 0, "too_close_to_tell": 8}, "on_each_pair's_order": {"agree": 17, "disagree": 0, "too_close_to_tell": 28}, "mean_difference": -20.0, "mean_absolute_difference_as_percent_of_the_mean_size": 27.6, "mean_absolute_difference_in_changes_between_members_as_percent_of_their_mean_size": 28.7}, "optB88-vdW against rev-vdW-DF2": {"on_each_member's_sign": {"agree": 3, "disagree": 0, "too_close_to_tell": 7}, "on_each_pair's_order": {"agree": 24, "disagree": 0, "too_close_to_tell": 21}, "mean_difference": 5.0, "mean_absolute_difference_as_percent_of_the_mean_size": 6.9, "mean_absolute_difference_in_changes_between_members_as_percent_of_their_mean_size": 8.1}, "RPBE against rev-vdW-DF2": {"on_each_member's_sign": {"agree": 3, "disagree": 0, "too_close_to_tell": 7}, "on_each_pair's_order": {"agree": 24, "disagree": 0, "too_close_to_tell": 21}, "mean_difference": -5.0, "mean_absolute_difference_as_percent_of_the_mean_size": 13.8, "mean_absolute_difference_in_changes_between_members_as_percent_of_their_mean_size": 16.1}}}]}